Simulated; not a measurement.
{"material": "I-42d CaGeN₂(101) on C2/c SrGa₄O₇(100)", "family": "junctions of semiconductors and insulators", "design": {"substrate": "SrGa4O7", "film": "CaGeN2", "fit": 1}, "method": "One abrupt interface between two stoichiometric slabs in vacuum, at 0 K, with the film strained to the substrate. Indices are on the axes of each space group's standard setting. Each crystal was relaxed beforehand in r²SCAN+rVV10 in VASP. The learned potential PET-MAD ranked its faces and endings, and with D3 chose the arrangement, and but for magnetic metals and some other magnets set the film's thinning and inner displacements and each slab's far face, which DFT holds as they are. r²SCAN+rVV10 in our DFT code (PAW, 480 eV, dipole correction) relaxed up to 6 Å on each side of the interface, and the same atoms of each slab alone, for up to three pairs of endings. The values are those of the pair with the highest work of separation less the cost of its two cuts, which is the potential's less what the bare slabs gain in DFT. That pair's bare film is then compared, by its shape, with a table, made once beforehand, of the substrates that this library's calculations relaxed for the same cut of its face. Here the most like of them lies clearly above the lowest in a cell that tiles this one, of those with no more paired anions. So the film is also started from that lowest slab, strained to fit, and relaxed and run in the same way as the search's. It ends 0.09 J/m² lower, so the work of separation, the film's bare levels and the dipole are that film's. The field that carries the film's band edges to the interface in the joined cell is still fitted with the search's own film. Band edges are those of the unstrained bulk crystals in HSE06, plus any spin–orbit shift, lined up by the atoms' potentials in each slab's middle, and followed to the interface along any field there. The spin–orbit shifts of SrGa₄O₇ and CaGeN₂ are from r²SCAN in VASP.", "check_against_measurements": {"summary": "The valence offsets were compared with published measurements on 103 pairs, whatever face was measured, and the conduction offsets on 40, many of them derived from measured gaps. They were 0.91 and 0.93 eV off (root mean square). Half of the valence offsets were within 0.38 eV, but 19 missed by over 1 eV, and the worst by 3.9 eV. Sorted afterwards, those with a face that is said to be made neutral by a partly filled plane, or with a warning of a field, did no better than predicting no change, and those with a gap of over 6 eV were about 1.2 eV off. The work and the dipole are unchecked. About a fifth of the library was added after this comparison: most of its magnets, ordered alloys and semimetals, every crystal of over 24 atoms, and those with Pr, Nd or a noble gas.", "properties": {"valence offset": {"bar": "missed, with a mean error in a change of 0.92 eV, against a bar of 0.35 and 1.76 for predicting no change", "least_change_taken_as_resolved": "0.95 eV"}, "conduction offset": {"bar": "missed, with a mean error in a change of 0.70 eV, against a bar of 0.35 and 1.42 for predicting no change", "least_change_taken_as_resolved": "0.95 eV"}}}, "warnings": ["Nothing tests how far the two crystals would react in time, or whether this interface could be grown. Other faces, endings or oxygen contents can give very different values."], "caution": "Some of these results are doubtful; see the notes after them.", "substrate": {"formula": "SrGa4O7", "space_group": "C2/c", "lattice_lengths_A": [13.459, 9.214, 5.705], "face": "(100)", "cells_in_the_ending": 1, "outer_planes_before_relaxing": "Ga₂O₄, Ga₂O₂ at 0.8 Å, Ga₂O₂ at 2.7 Å", "on_the_relaxed_bare_face": "each element's outermost atom lies at a depth of 0.0 Å for O, 0.4 Å for Ga and 4.9 Å for Sr", "hse06_gap_eV": 4.37, "r2scan_rvv10_gap_without_spin_orbit_coupling_eV": 3.16, "spin_orbit_coupling_included": true, "bare_ionisation_energy_eV": 8.58, "bare_electron_affinity_eV": 4.2}, "film": {"formula": "CaGeN2", "space_group": "I-42d", "lattice_lengths_A": [5.435, 5.435, 7.067], "face": "(101)", "cells_in_the_ending": 2, "outer_planes_before_relaxing": "Ca, N at 0.5 Å, Ca at 1.1 Å, Ge₂N₂ at 2.1 Å", "on_the_relaxed_bare_face": "each element's outermost atom lies at a depth of 0.0 Å for N, 0.2 Å for Ca and 1.6 Å for Ge", "note": "The lattice lengths are the unstrained crystal's, and the bare levels the strained film's.", "hse06_gap_eV": 4.01, "r2scan_rvv10_gap_without_spin_orbit_coupling_eV": 3.28, "spin_orbit_coupling_included": true, "bare_ionisation_energy_eV": 4.5, "bare_electron_affinity_eV": 0.49}, "fit": "2 cells of CaGeN₂(101) on 1 of SrGa₄O₇(100), with [010] along [001], in 52.6 Å² and 152 atoms; the film is strained by +5.0% and +3.4% in the plane and −1.8% along its normal", "values": {"valence_offset_eV": 1.33, "conduction_offset_eV": 0.96, "work_of_separation_J_per_m2": 2.87, "shortest_distance_across_A": 1.82, "interface_dipole_eV": -2.75, "alignment": "staggered (type II), with the lower conduction edge in SrGa₄O₇ and the higher valence edge in CaGeN₂"}, "standard_errors": {"valence_offset_eV": 0.63, "conduction_offset_eV": 0.63, "work_of_separation_J_per_m2": 0.04, "shortest_distance_across_A": 0.05, "interface_dipole_eV": 0.63}, "definitions": {"valence_offset_eV": "The film's valence edge less the substrate's.", "conduction_offset_eV": "The film's conduction edge less the substrate's.", "work_of_separation_J_per_m2": "The energy to part the interface into two relaxed slabs, with the film still strained.", "shortest_distance_across_A": "The shortest distance between an atom of the substrate and one of the film.", "interface_dipole_eV": "How far joining raises the film's levels against the substrate's, from where a common vacuum level puts them.", "standard_errors": "Rough allowances for tied endings or joined cells, a field in a slab, charge in r²SCAN's bands or a semimetal's gap on the k-mesh. They aren't statistical, and leave out the method's own error."}, "search": ["the learned potential PET-MAD, with D3's dispersion, relaxed 128 placings of 6 pairs of endings, and has a work of separation of 2.95 J/m² for this one, against its own bare slabs", "SrGa₄O₇ ends, before relaxing and in one cell of its face, in Ga₂O₄, Ga₂O₂ at 0.8 Å, Ga₂O₂ at 2.7 Å", "CaGeN₂(101) is made neutral by a partly filled outer plane, and ends, before relaxing and in 2 cells of its face, in Ca, N at 0.5 Å, Ca at 1.1 Å, Ge₂N₂ at 2.1 Å"], "other_endings": ["with CaGeN₂ ending in N, Ca₂ at 0.5 Å, Ge₂N₂ at 1.5 Å, N₂ at 2.2 Å, the search's own cells rank 0.08 J/m² behind in the same DFT, and that pair was taken no further", "with SrGa₄O₇ ending in SrO, Ga₂O₄ at 1.5 Å, Ga₂O₂ at 2.3 Å (the cut goes through a plane of Sr₂O₂, and leaves it partly filled, with SrO) and CaGeN₂ ending in N, Ca₂ at 0.5 Å, Ge₂N₂ at 1.5 Å, N₂ at 2.2 Å, the search's own cells rank 0.86 J/m² behind in the same DFT, and that pair was taken no further", "another pair of endings ties with the first, in this ranking or in the potential's alone, so its values could have come first"], "bonding": "shortest distance across 1.82 Å (N–Ga, the film's atom first); contacts within 1.17 times their covalent radii and 0.7 Å of both atoms' shortest: N–Ga 5.7 per nm² at 1.82–2.07 Å, Ca–O 9.5 per nm² at 2.25–2.51 Å", "structure": {"cell_A": [[5.705, 0.0, 0.0], [0.0, 9.214, 0.0], [0.0, 0.0, 53.76]], "symbols": "Sr Sr O O O O Ga Ga O O Ga Ga O O O O Ga Ga O O Ga Ga O O Sr Sr O O O O Ga Ga O O Ga Ga O O O O Ga Ga O O Ga Ga O O Sr Sr O O O O Ga Ga O O Ga Ga O O O O Ga Ga O O Ga Ga O O Ca N Ca N N Ge Ge N N Ge Ge N N Ca Ca N N Ca Ca N N Ge Ge N N Ge Ge N N Ca Ca N N Ca Ca N N Ge Ge N N Ge Ge N N Ca Ca N N Ca Ca N N Ge Ge N N Ge Ge N N Ca Ca N N Ca Ca N N Ge Ge N N Ge Ge N N Ca N Ca", "substrate_atoms": 72, "positions_from_the_learned_potential_A": [[5.21, 7.0, 7.36], [2.35, 2.21, 7.36], [4.0, 9.19, 7.02], [1.14, 0.02, 7.03], [0.57, 5.06, 8.28], [3.42, 4.14, 8.28], [2.52, 8.66, 8.12], [5.36, 0.55, 8.13], [2.92, 6.91, 8.3], [0.07, 2.3, 8.31], [2.23, 5.38, 8.98], [5.08, 3.83, 8.98], [0.17, 8.38, 9.27], [3.03, 0.83, 9.26], [2.02, 5.16, 10.81], [4.87, 4.06, 10.81], [0.3, 8.4, 11.09], [3.15, 0.81, 11.09], [5.37, 6.83, 11.8], [2.52, 2.38, 11.79], [0.36, 5.19, 11.74], [3.21, 4.03, 11.74], [1.96, 8.78, 11.77], [4.82, 0.44, 11.77], [0.63, 1.73, 13.28], [3.49, 7.49, 13.28], [0.63, 4.28, 13.28], [3.49, 4.94, 13.28], [2.16, 0.44, 14.79], [5.01, 8.78, 14.79], [3.89, 4.05, 14.83], [1.03, 5.16, 14.83], [4.53, 2.37, 14.84], [1.68, 6.84, 14.84], [3.82, 0.81, 15.46], [0.97, 8.4, 15.46], [2.22, 4.02, 15.72], [5.07, 5.2, 15.72], [3.72, 0.59, 17.32], [0.87, 8.62, 17.32], [2.13, 3.79, 17.58], [4.98, 5.42, 17.58], [1.41, 2.24, 18.2], [4.27, 6.98, 18.2], [2.06, 0.56, 18.21], [4.91, 8.66, 18.21], [3.79, 4.17, 18.25], [0.93, 5.04, 18.25], [2.46, 6.34, 19.76], [5.31, 2.88, 19.76], [2.46, 8.88, 19.76], [5.31, 0.33, 19.76], [3.93, 5.08, 21.55], [1.13, 4.16, 21.26], [5.68, 8.64, 21.28], [2.85, 0.58, 21.29], [0.57, 6.96, 21.18], [3.48, 2.26, 21.38], [5.7, 5.43, 21.96], [2.72, 3.76, 22.05], [4.06, 8.73, 22.24], [1.19, 0.51, 22.19], [0.08, 5.42, 23.82], [2.62, 3.88, 23.94], [3.88, 8.41, 24.07], [0.96, 0.72, 24.0], [3.04, 6.81, 24.27], [0.21, 2.28, 24.49], [3.91, 5.26, 24.41], [0.77, 3.96, 25.01], [5.59, 8.59, 24.69], [2.64, 0.44, 24.72], [3.02, 5.36, 46.74], [4.18, 3.52, 46.68], [2.39, 2.22, 46.12], [1.19, 4.43, 45.45], [3.46, 0.31, 45.14], [2.4, 8.13, 44.76], [5.23, 3.44, 45.21], [3.16, 6.5, 44.56], [0.36, 1.91, 44.43], [2.34, 4.82, 44.02], [5.12, 0.36, 44.09], [0.77, 8.21, 43.99], [3.89, 3.8, 43.77], [5.14, 6.25, 43.22], [2.39, 1.8, 42.95], [1.36, 4.8, 42.46], [4.21, 0.12, 42.47], [2.33, 7.76, 41.86], [5.26, 3.2, 41.98], [3.75, 5.94, 41.08], [0.9, 1.33, 41.08], [5.19, 0.05, 40.88], [2.34, 4.66, 40.88], [0.4, 7.69, 40.35], [3.26, 3.08, 40.35], [5.19, 6.1, 39.83], [2.34, 1.5, 39.83], [3.75, 0.22, 39.63], [0.9, 4.82, 39.63], [2.35, 7.56, 38.75], [5.2, 2.96, 38.75], [4.23, 5.96, 38.24], [1.38, 1.36, 38.24], [5.21, 9.0, 37.73], [2.35, 4.39, 37.73], [0.9, 7.12, 36.85], [3.75, 2.51, 36.85], [2.34, 1.24, 36.65], [5.19, 5.84, 36.65], [3.26, 8.87, 36.12], [0.4, 4.26, 36.12], [2.34, 7.29, 35.6], [5.19, 2.68, 35.6], [0.9, 1.4, 35.4], [3.75, 6.01, 35.4], [5.2, 8.75, 34.52], [2.35, 4.14, 34.52], [1.38, 7.15, 34.01], [4.23, 2.54, 34.01], [2.35, 0.96, 33.5], [5.21, 5.57, 33.5], [3.75, 8.3, 32.62], [0.9, 3.7, 32.62], [5.19, 2.42, 32.42], [2.34, 7.03, 32.42], [0.4, 0.84, 31.89], [3.26, 5.45, 31.89], [5.19, 8.47, 31.37], [2.34, 3.86, 31.37], [3.75, 2.58, 31.17], [0.9, 7.19, 31.17], [2.37, 0.73, 30.38], [5.27, 5.26, 30.44], [4.17, 8.45, 29.83], [1.41, 3.79, 29.73], [5.11, 2.24, 29.13], [2.33, 6.63, 29.11], [0.52, 0.4, 28.05], [4.01, 4.58, 28.65], [2.45, 3.65, 28.18], [4.91, 8.23, 28.15], [3.1, 1.93, 27.78], [0.2, 6.72, 27.82], [2.21, 0.4, 27.45], [5.27, 5.06, 27.37], [1.33, 4.34, 26.86], [3.21, 8.12, 27.26], [1.31, 7.08, 25.67], [4.61, 4.38, 25.85], [3.83, 2.28, 25.4]], "relaxed_positions_A": [[5.21, 7.0, 7.36], [2.35, 2.21, 7.36], [4.0, 9.19, 7.02], [1.14, 0.02, 7.03], [0.57, 5.06, 8.28], [3.42, 4.14, 8.28], [2.52, 8.66, 8.12], [5.36, 0.55, 8.13], [2.92, 6.91, 8.3], [0.07, 2.3, 8.31], [2.23, 5.38, 8.98], [5.08, 3.83, 8.98], [0.17, 8.38, 9.27], [3.03, 0.83, 9.26], [2.02, 5.16, 10.81], [4.87, 4.06, 10.81], [0.3, 8.4, 11.09], [3.15, 0.81, 11.09], [5.37, 6.83, 11.8], [2.52, 2.38, 11.79], [0.36, 5.19, 11.74], [3.21, 4.03, 11.74], [1.96, 8.78, 11.77], [4.82, 0.44, 11.77], [0.63, 1.73, 13.28], [3.49, 7.49, 13.28], [0.63, 4.28, 13.28], [3.49, 4.94, 13.28], [2.16, 0.44, 14.79], [5.01, 8.78, 14.79], [3.89, 4.05, 14.83], [1.03, 5.16, 14.83], [4.53, 2.37, 14.84], [1.68, 6.84, 14.84], [3.82, 0.81, 15.46], [0.97, 8.4, 15.46], [2.22, 4.02, 15.72], [5.07, 5.2, 15.72], [3.72, 0.59, 17.32], [0.87, 8.62, 17.32], [2.13, 3.79, 17.58], [4.98, 5.42, 17.58], [1.41, 2.24, 18.2], [4.27, 6.98, 18.2], [2.06, 0.56, 18.21], [4.91, 8.66, 18.21], [3.79, 4.17, 18.25], [0.93, 5.04, 18.25], [2.46, 6.34, 19.76], [5.31, 2.88, 19.76], [2.46, 8.88, 19.76], [5.31, 0.33, 19.76], [3.94, 5.05, 21.47], [1.14, 4.18, 21.22], [5.67, 8.64, 21.28], [2.84, 0.57, 21.29], [0.55, 6.96, 21.14], [3.46, 2.25, 21.33], [5.69, 5.42, 21.93], [2.72, 3.76, 22.03], [4.06, 8.72, 22.24], [1.18, 0.51, 22.18], [0.06, 5.39, 23.78], [2.62, 3.88, 23.91], [3.89, 8.39, 24.07], [0.98, 0.71, 24.01], [3.04, 6.8, 24.27], [0.23, 2.27, 24.48], [3.91, 5.24, 24.41], [0.76, 3.96, 25.01], [5.61, 8.58, 24.69], [2.67, 0.44, 24.7], [3.0, 5.4, 46.72], [4.17, 3.56, 46.66], [2.38, 2.26, 46.1], [1.17, 4.47, 45.43], [3.45, 0.35, 45.12], [2.38, 8.17, 44.74], [5.21, 3.48, 45.2], [3.14, 6.54, 44.54], [0.34, 1.95, 44.41], [2.32, 4.86, 44.0], [5.1, 0.4, 44.07], [0.75, 8.25, 43.97], [3.88, 3.84, 43.75], [5.12, 6.29, 43.21], [2.37, 1.84, 42.93], [1.34, 4.84, 42.45], [4.19, 0.16, 42.45], [2.31, 7.8, 41.84], [5.24, 3.25, 41.96], [3.73, 5.98, 41.06], [0.88, 1.37, 41.06], [5.17, 0.09, 40.86], [2.32, 4.7, 40.86], [0.39, 7.73, 40.33], [3.24, 3.12, 40.33], [5.18, 6.14, 39.82], [2.32, 1.54, 39.82], [3.73, 0.26, 39.62], [0.88, 4.86, 39.62], [2.34, 7.6, 38.73], [5.19, 3.0, 38.73], [4.21, 6.0, 38.22], [1.36, 1.4, 38.22], [5.19, 9.04, 37.71], [2.34, 4.43, 37.71], [0.88, 7.16, 36.83], [3.73, 2.55, 36.83], [2.32, 1.28, 36.63], [5.17, 5.88, 36.63], [3.24, 8.91, 36.1], [0.39, 4.3, 36.1], [2.32, 7.33, 35.59], [5.18, 2.72, 35.59], [0.88, 1.44, 35.39], [3.73, 6.05, 35.39], [5.19, 8.79, 34.5], [2.34, 4.18, 34.5], [1.36, 7.19, 33.99], [4.21, 2.58, 33.99], [2.34, 1.0, 33.48], [5.19, 5.61, 33.48], [3.73, 8.34, 32.6], [0.88, 3.74, 32.6], [5.17, 2.46, 32.4], [2.32, 7.07, 32.4], [0.39, 0.88, 31.87], [3.24, 5.49, 31.87], [5.18, 8.51, 31.36], [2.32, 3.9, 31.36], [3.73, 2.62, 31.16], [0.88, 7.23, 31.16], [2.36, 0.75, 30.38], [5.25, 5.33, 30.41], [4.15, 8.46, 29.81], [1.4, 3.84, 29.7], [5.1, 2.28, 29.14], [2.32, 6.65, 29.12], [0.47, 0.45, 28.0], [4.01, 4.6, 28.64], [2.45, 3.68, 28.16], [4.89, 8.26, 28.13], [3.08, 1.95, 27.77], [0.18, 6.75, 27.82], [2.18, 0.42, 27.44], [5.27, 5.08, 27.37], [1.35, 4.41, 26.84], [3.17, 8.15, 27.25], [1.35, 7.09, 25.72], [4.62, 4.37, 25.85], [3.85, 2.27, 25.41]], "largest_force_eV_per_A": 0.059}, "notes_on_the_results": {"warnings": ["In the slab of CaGeN₂, the elements' potentials have shifted from the bulk's by amounts that differ by 0.35 eV, and their mean places its edges.", "Alone, the slab of CaGeN₂ has states deep in its gap, as a face that isn't fully reconstructed does. Its bare levels, the dipole and the work may therefore be far from a real surface's, and so may the line-up where the crystals hardly bond.", "The joined cell has rearranged, moving an atom of Ca in CaGeN₂ by 1.9 Å, and another search could end elsewhere.", "Alone, the slab of CaGeN₂ has rearranged, moving an atom of Ca by 2.7 Å. Its bare levels are that slab's, and the work is measured against it.", "The joined cell is the search's own, and wasn't started again from the lower bare film, so it may not be the lowest. A lower one would have a higher work, and could have another line-up and dipole.", "The comparison with measurements had each search's own bare slabs and joined cell, so it doesn't test a work that is found this way."]}, "run_times": ["structure search with the learned potential PET-MAD and D3 (152 atoms): 895 s on 16 vCPUs (AMD EPYC).", "r²SCAN+rVV10 potentials and edges of a bulk crystal in our DFT code, 2 runs (8 to 24 atoms): 5 to 7 s each on 16 vCPUs (AMD EPYC).", "HSE06 band edges of a bulk crystal in our DFT code (24 atoms): 18 s on 60 vCPUs (AMD EPYC).", "HSE06 band edges of a bulk crystal in our DFT code (8 atoms): 9 s on 16 vCPUs (Intel Xeon).", "r²SCAN+rVV10 relaxation of a slab in our DFT code, 7 runs (72 to 152 atoms): 64 to 725 s each on 16 vCPUs (Intel Xeon).", "r²SCAN+rVV10 single point of a slab in our DFT code, 7 runs (72 to 152 atoms): 29 to 191 s each on 16 vCPUs (Intel Xeon).", "r²SCAN+rVV10 relaxation of the film that starts from the table's slab in our DFT code (80 atoms): 306 s on 16 vCPUs (Intel Xeon).", "r²SCAN+rVV10 single point of the film that starts from the table's slab in our DFT code (80 atoms): 52 s on 16 vCPUs (Intel Xeon).", "HSE06 band edges of SrGa₄O₇, at listed points and over the zone, in our DFT code (24 atoms): 20 s on 16 vCPUs (AMD EPYC).", "HSE06 band edges of CaGeN₂, at listed points and over the zone, in our DFT code (8 atoms): 17 s on 16 vCPUs (AMD EPYC)."]}